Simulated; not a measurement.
{"formula": "Sc6Cu7Zn16", "space_group": "Fm-3m", "property": "plasma frequency and Fermi velocity", "method": {"name": "r²SCAN", "program": "The DFT code and BoltzTraP2 26.3.1", "known_error": "In our tests on 28 metals, its plasma frequencies missed the measured ones by 13% in the median and were mostly too high, most of all in the magnets Fe and FeSn, at 1.7 and 2.6 times the measured."}, "notes": ["BoltzTraP2 interpolated the bands from 897 irreducible k-points. The sums over the Fermi surface are at 300 K, without spin–orbit coupling. The plasma frequency is Drude's, unscreened. All electrons are taken to have one mean free path λ, which isn't calculated. Correlations that make electrons heavier are left out."], "structure": {"cell": {"a": 12.021}, "sites": [["Sc", "24e", 0.2967, 0, 0], ["Cu", "4a", 0, 0, 0], ["Cu", "24d", 0, 0.25, 0.25], ["Zn", "32f", 0.12, 0.12, 0.12], ["Zn", "32f", 0.3311, 0.3311, 0.3311]], "relaxed_in": "r²SCAN", "starting_structure": "a guess, made by putting other elements into another crystal's structure, and relaxing or resizing it with learned potentials"}, "values": {"plasma_frequency_eV": 2.41, "rms_fermi_velocity_1e5_m_per_s": 3.14, "resistivity_times_mean_free_path_1e-16_ohm_m2": 28.6}, "ground_state": {"method": "r²SCAN", "program": "dft", "energy_above_hull_meV_per_atom": 0, "magnetic_order": "none"}, "notes_on_the_results": {"notes": ["On their own k-mesh, these sums have 0.34 states per eV and atom at the Fermi level."]}, "run_times": {"this_property": ["r²SCAN single point with band energies, 12 runs (29 atoms, 5×5×5 k-mesh): from 15 s (bands at 16 k-points) to 4.5 min (bands at 448 k-points) on 16 vCPUs (Intel Xeon), summing to 26 min.", "BoltzTraP2, band interpolation and Boltzmann transport, 6 runs (29 atoms): from 3 s (9 bands, 16 irreducible k-points) to 23 s (10 bands, 897 irreducible k-points) on 4 vCPUs (Intel Xeon), summing to 42 s.", "Together these used 6.9 vCPU-hours."]}}